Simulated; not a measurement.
{"formula": "CaAuZn2Si", "space_group": "I4mm", "property": "Bader charges", "method": {"name": "r²SCAN, with Bader's analysis of the density", "program": "our DFT code", "known_error": "In our tests on over 100 crystals, our DFT code's and VASP's mean charges of an element differed by 0.01 e in the median, and by about 0.3 e at most, in perchlorates, where our DFT code's match a calculation with all the electrons."}, "notes": ["A Bader charge is not an oxidation state: in a salt it's usually smaller, and in an alloy it also counts how the atoms share the space.", "Our own script averages the atoms' charges, and gives any maximum of the density on a bond between two like atoms of a non-metal or metalloid to those atoms.", "Electrons between the atoms, as in an electride, count as an atom's unless the density has a maximum there.", "The values leave out spin–orbit coupling."], "structure": {"cell": {"a": 4.122, "c": 10.979}, "sites": [["Ca", "2a", 0, 0, 0], ["Au", "2a", 0, 0, 0.3888], ["Zn", "4b", 0, 0.5, 0.2375], ["Si", "2a", 0, 0, 0.6112]], "relaxed_in": "r²SCAN", "starting_structure": "a guess, made by putting other elements into a known structure and scaling its cell"}, "values": {"mean_charges_e": {"Ca": 1.44, "Au": -1.28, "Zn": 0.18, "Si": -0.53}, "mean_basin_volumes_Å3": {"Ca": 13.7, "Au": 27.7, "Zn": 15.5, "Si": 20.8}}, "ground_state": {"method": "r²SCAN", "program": "our DFT code", "energy_above_hull_meV_per_atom": 0, "magnetic_order": "none"}, "run_times": {"this_property": ["Our DFT code, r²SCAN single point with Bader charges (5 atoms, 972 k-points): 20 s on 4 vCPUs (AMD EPYC)."]}}